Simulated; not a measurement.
{"material": "amorphous Y₄₃Si₃₈Al₁₉ oxynitride with 10% N", "family": "silicate, aluminate and oxynitride glasses", "design": {"Al": 19, "Mg": 0, "Sr": 0, "La": 0, "Y": 43, "Sc": 0, "Ta": 0, "Ti": 0, "nitrogen": 10}, "nominal_atomic_percent": {"Y": 16.48, "Si": 14.56, "Al": 7.28, "O": 55.51, "N": 6.17}, "method": "One small cell of this glass, which a learned potential quenched from the melt. r²SCAN in the DFT code relaxed the atoms without spin, in a cell whose volume the potential had set, and HSE06 was run on the result. A gap lies between a cell's highest filled and lowest empty levels at Γ, so tail and defect states count. The formation energy is from the elements' crystals and O₂ and N₂ molecules, with no correction. The quench is many orders of magnitude faster than any real melt's, and the glass has no hydrogen or pores, so a deposited film may be denser or lighter. This composition may crystallise, unmix or lose nitrogen when it is really melted.", "check_against_measurements": "None of these values has been checked against measurements.", "atoms_in_the_cell": {"Al": 6, "N": 5, "O": 45, "Si": 12, "Y": 13}, "shows_crystalline_order": false, "formation_energy_ev_per_atom": -3.142, "r2scan_gap_ev": 4.078, "hse06_gap_ev": 4.976, "relaxation": {"converged": true, "steps": 6, "energy_change_ev": -0.071, "largest_force_left_ev_per_angstrom": 0.038}, "structure_from_the_learned_potential": {"cubic_cell_side_angstrom": 10.2, "positions_angstrom": {"Al": [[6.809, 7.871, 8.47], [8.217, 0.864, 2.2], [9.433, 2.917, 3.339], [1.893, 2.571, 2.115], [9.38, 0.375, 5.305], [10.118, 2.58, 0.178]], "N": [[0.976, 3.285, 3.534], [6.469, 0.287, 2.71], [1.552, 3.328, 0.508], [4.197, 4.71, 10.041], [9.206, 9.55, 1.614]], "O": [[3.927, 7.787, 1.373], [3.504, 2.023, 2.477], [7.278, 0.858, 0.424], [8.776, 1.325, 3.926], [9.404, 5.737, 8.731], [5.726, 6.782, 9.318], [9.394, 1.544, 6.633], [6.748, 8.409, 1.076], [3.173, 7.387, 6.001], [4.834, 5.313, 7.274], [1.348, 8.868, 0.321], [1.527, 6.405, 1.701], [2.233, 8.297, 3.238], [7.319, 7.254, 6.892], [2.814, 1.392, 6.177], [6.164, 8.632, 4.81], [2.072, 4.145, 8.316], [3.805, 5.967, 3.079], [0.434, 4.128, 6.016], [4.112, 10.021, 3.921], [2.922, 9.271, 7.611], [9.326, 3.106, 8.917], [6.196, 3.887, 2.037], [3.152, 6.82, 8.741], [3.715, 2.238, 9.276], [8.168, 3.935, 4.006], [8.676, 7.462, 4.777], [5.792, 1.1, 5.308], [9.106, 2.404, 1.655], [9.126, 6.967, 1.221], [10.139, 0.865, 9.713], [8.017, 4.473, 7.068], [1.255, 0.844, 1.775], [6.406, 5.981, 3.539], [4.823, 0.111, 0.347], [2.924, 4.328, 5.075], [6.18, 9.457, 8.192], [8.148, 9.644, 6.167], [0.439, 9.536, 4.788], [0.764, 6.006, 4.47], [8.344, 8.467, 9.31], [7.193, 4.434, 9.704], [5.729, 3.794, 4.736], [0.965, 7.373, 7.549], [6.482, 1.972, 8.031]], "Si": [[6.194, 10.0, 1.107], [1.341, 4.49, 4.672], [2.851, 7.029, 2.358], [0.394, 10.079, 0.746], [8.401, 4.456, 8.663], [2.862, 3.633, 9.644], [7.541, 8.24, 5.615], [6.678, 4.392, 3.496], [2.561, 7.684, 7.49], [4.499, 5.803, 8.75], [8.389, 8.3, 0.749], [5.73, 10.111, 4.181]], "Y": [[1.151, 2.549, 7.234], [0.038, 7.642, 3.191], [9.592, 6.084, 6.44], [5.499, 6.164, 1.4], [0.839, 6.661, 9.851], [2.482, 9.44, 5.284], [4.596, 5.859, 5.189], [3.947, 2.392, 4.548], [3.217, 9.928, 1.796], [8.106, 0.511, 8.412], [4.522, 0.604, 8.018], [7.288, 2.713, 6.068], [5.803, 2.907, 0.014]]}}, "structure_relaxed_by_dft": {"cubic_cell_side_angstrom": 10.2, "positions_angstrom": {"Al": [[6.808, 7.869, 8.489], [8.22, 0.864, 2.202], [9.435, 2.931, 3.324], [1.887, 2.573, 2.106], [9.385, 0.383, 5.298], [10.11, 2.579, 0.163]], "N": [[0.979, 3.292, 3.523], [6.48, 0.29, 2.726], [1.545, 3.315, 0.492], [4.191, 4.704, 10.04], [9.208, 9.543, 1.64]], "O": [[3.917, 7.787, 1.379], [3.488, 2.019, 2.472], [7.286, 0.846, 0.421], [8.779, 1.343, 3.923], [9.407, 5.724, 8.745], [5.735, 6.773, 9.335], [9.372, 1.562, 6.619], [6.751, 8.412, 1.078], [3.15, 7.366, 5.997], [4.857, 5.334, 7.28], [1.343, 8.864, 0.339], [1.527, 6.402, 1.697], [2.239, 8.28, 3.249], [7.333, 7.264, 6.91], [2.805, 1.39, 6.172], [6.163, 8.639, 4.842], [2.077, 4.191, 8.299], [3.803, 5.947, 3.065], [0.428, 4.126, 6.012], [4.114, 10.038, 3.918], [2.93, 9.27, 7.582], [9.333, 3.099, 8.894], [6.184, 3.892, 2.04], [3.166, 6.827, 8.74], [3.694, 2.252, 9.224], [8.164, 3.944, 3.986], [8.666, 7.45, 4.773], [5.795, 1.092, 5.325], [9.094, 2.408, 1.646], [9.121, 6.957, 1.229], [10.132, 0.855, 9.723], [8.03, 4.471, 7.066], [1.257, 0.836, 1.779], [6.406, 5.985, 3.532], [4.815, 0.122, 0.374], [2.921, 4.302, 5.084], [6.195, 9.462, 8.204], [8.163, 9.644, 6.159], [0.434, 9.544, 4.758], [0.788, 6.008, 4.486], [8.361, 8.448, 9.324], [7.204, 4.417, 9.698], [5.73, 3.795, 4.728], [0.973, 7.383, 7.575], [6.482, 1.98, 8.027]], "Si": [[6.197, 10.007, 1.115], [1.343, 4.481, 4.675], [2.851, 7.024, 2.361], [0.388, 10.076, 0.765], [8.408, 4.449, 8.657], [2.843, 3.646, 9.62], [7.548, 8.234, 5.627], [6.673, 4.401, 3.489], [2.57, 7.68, 7.489], [4.51, 5.805, 8.757], [8.39, 8.297, 0.764], [5.728, 10.106, 4.196]], "Y": [[1.149, 2.571, 7.255], [0.046, 7.634, 3.188], [9.612, 6.095, 6.449], [5.489, 6.162, 1.426], [0.844, 6.655, 9.845], [2.476, 9.442, 5.289], [4.564, 5.841, 5.199], [3.948, 2.376, 4.532], [3.196, 9.919, 1.793], [8.102, 0.501, 8.404], [4.523, 0.618, 7.976], [7.304, 2.724, 6.057], [5.793, 2.916, 0.002]]}}, "run_times": ["a learned potential's quench at 7 K/ps in LAMMPS, 4 melts to a run, 4 runs (397 to 402 atoms): 4,214 to 4,587 s each on 4 vCPUs (AMD EPYC).", "a learned potential's quench of 6 small cells in LAMMPS (81 atoms): 195 s on 4 vCPUs (AMD EPYC).", "r²SCAN relaxation, 6 runs (78 to 81 atoms): 33 to 79 s each on 16 vCPUs (Intel Xeon).", "r²SCAN single point, 6 runs (78 to 81 atoms): 9 to 16 s each on 16 vCPUs (Intel Xeon).", "HSE06 single point, 6 runs (78 to 81 atoms): 19 to 38 s each on 16 vCPUs (Intel Xeon)."]}